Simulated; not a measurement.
{"property": "local vibrational modes of a defect", "host": "polar orthorhombic HfO₂", "formula": "HfO2", "defect": "a vacancy of Hf paired with an interstitial H", "symbol": "v_Hf–H_i", "charge": "-3", "space_group_of_the_host": "Pca2_1", "series": ["Local modes of an interstitial H paired with another defect, in polar orthorhombic HfO₂", "Local modes of v_Hf–H_i in polar orthorhombic HfO₂, by charge", "Local modes of v_Hf–H_i(-3) across hosts"], "method": "Every value is calculated by DFT, and not measured, in the plane-wave PAW program VASP 6.6.1, and is in the meta-GGA r²SCAN unless it's under another method's name. The cell has 96 sites, on the lattice of r²SCAN in our DFT code, with one mean-value k-point, a cutoff of 500 eV and the PAW files H_GW, Hf_sv_GW and O_GW_new. Its charge has a uniform background, and its forces no correction for that. Each run began with a rough one in PBEsol, from neutral atoms, whose mismatch in charge can set off a BRMIX warning there. The form and spin that it starts from were the lowest at this charge in HSE06, in a search of many sites, shapes and spins in our DFT code, on an earlier build, in which this charge is stable for some Fermi levels. That leaves out states whose carrier spreads into the host's bands. Such a search misses a lower form in about 4% of cases. r²SCAN relaxed that start, and moved the light atom (H#1) by ±0.02 Å along three axes. The other force constants began as the perfect supercell's in r²SCAN, with guessed springs for new bonds. Those that a local mode needs were then calculated, by further moves along it, until at least 95% of it lay along calculated moves. That analysis is by our own code. To compare methods, the screened hybrid HSE06 and the GGAs PBEsol and RPBE were each set to relax the defect in that cell, and to move it there along the highest of those modes, up to three (only the highest of a degenerate set), allowing for a small change in their shape. All keep that one lattice. Each method's own would change its values. A stretch's anharmonic levels solve Schrödinger's equation on r²SCAN's curve along that mode alone. That leaves out its coupling to bends, rotation and the neighbours' own motion, which matters most for H between two atoms or in a strong hydrogen bond. There is no dispersion term, spin–orbit coupling, temperature or zero-point expansion of the lattice.", "lab_check": "For modes of H, r²SCAN passed a check against 43 measured lines, mostly stretches, in Si, Ge, III–V and II–VI compounds and oxides. Taking the anharmonic fundamental where one is given, it was 3.3% off on average and 12% at worst, and its changes between defects in one host were 15% off, with the right sign in all 61 that were over 3%. Ten of those stretches have only a harmonic value, which was 5% too high on average. With the same anharmonic shifts, HSE06 was about 4% off (mostly too high), PBEsol 6% (mostly too low) and RPBE 3%. Over both H and heavier atoms, 45 isotope shifts were 4.6% off. Most of the measured lines were read in abstracts, reviews and tables, and no mode in a gap of the host's bands was among them.", "known_error": "In 95 defects in oxides, nitrides and other crystals with wide gaps, a cell of about twice this size changed local modes by 0.5% on average and 2.6% at most, but for one that relaxed otherwise. A 2×2×2 k-mesh changed those of about 120 defects by 0.2% on average and 3% at most. Harder PAW files at 950 eV changed 115 defects' modes by 0.5% on average and 7% at most. Moving every atom changed three defects' by at most 0.2%. A mode near a band's edge can count as local in one cell and not in another, and one can be missed if it's weakly localised, above all in a gap, or if it lies mostly on a displaced neighbour. Under 1,000 cm⁻¹ HSE06's values, which come from its forces, are now and then rough. ", "definitions": "A local mode here lies outside the perfect crystal's phonon bands (over 1% above their top, or in a gap and 2.5% clear of them), and has at least 30% of its kinetic energy on the light atoms and their neighbours. The defect's other atoms may have modes of their own, which are given apart, and only where they were calculated and lie over 2% above the bands. The point group is that of the atoms within about 3 Å of the defect, to 0.05 Å. Modes that it makes degenerate are given as one, at their mean, since the cell's shape and its k-points can split them, and can lower the point group too. Wavenumbers are harmonic unless they're called anharmonic, and are for each element's commonest isotope. Whether a mode shows in infrared absorption or Raman scattering isn't calculated. A light atom's force constants and own wavenumbers are with every other atom held, along its three principal axes, and aren't lines of a spectrum. Its quartiles are those of the wavenumbers among which its kinetic energy along that axis is shared once all atoms move. Inside the host's bands these are rough, since they rest mostly on the perfect crystal's force constants, and are no sharp lines. A small v is a vacancy.", "structure_in_r²SCAN": {"shape": "One H lies between the sites, with 1 O at 0.97 Å. A 7-fold site of Hf is empty, 1.11 Å from the H.", "point_group": "C1", "atoms_Å": {"H#1": "0.000 0.000 0.000", "O#2": "-0.382 0.832 -0.315", "O#3": "2.272 0.140 -0.461"}, "largest_force_left_eV/Å": 0.007}, "electrons_in_r²SCAN": {"net_spin_μB": 0, "least_gap_within_one_spin_at_the_k_point_eV": 4.83, "energies_of_other_net_spins_above_it_unrelaxed_eV": {"2 μB": 4.94}}, "top_of_the_host's_phonon_bands_in_r²SCAN": "786 cm⁻¹, from the force constants of a perfect cell of 144 sites. Those lack the long-range field of the longest longitudinal optical waves, which may lie higher, or in a gap. Without that field a gap among the optical bands can also close, and a mode in it then isn't listed.", "local_modes": [{"r²SCAN_wavenumber_cm⁻¹": 3704, "degeneracy": 1, "lies": "371% above the host's phonon bands", "motion": "It mainly stretches O#2–H#1.", "shares_of_its_kinetic_energy": {"H#1": 0.94, "O#2": 0.06}, "moves_for_a_longest_of_1": {"H#1": "0.39 -0.86 0.32", "O#2": "-0.02 0.05 -0.02"}, "changes_of_bonds_with_those_moves": {"H#1–O#2": 1.06}, "isotopes_in_r²SCAN": [{"change": "D in place of H at H#1", "wavenumber_cm⁻¹": 2697, "shift_cm⁻¹": -1007.4, "ratio_of_H's_to_D's": 1.374}, {"change": "¹⁸O in place of ¹⁶O at O#2", "wavenumber_cm⁻¹": 3692, "shift_cm⁻¹": -12.0}], "anharmonic_in_r²SCAN": {"fundamental_cm⁻¹": 3543, "change_from_the_harmonic_%": -4.4, "first_overtone_cm⁻¹": 6920, "fundamental_with_D_cm⁻¹": 2612, "ratio_of_H's_to_D's": 1.357, "change_in_O#2–H#1_in_Å_and_energy_in_eV": ["-0.249 2.928", "-0.125 0.507", "0.000 0.000", "0.125 0.282", "0.249 0.875", "0.374 1.550"]}, "by_method_cm⁻¹": {"r²SCAN": 3704, "HSE06": 3779, "PBEsol": 3575, "RPBE": 3653}, "methods'_range_as_%_of_their_mean": 5.5}, {"r²SCAN_wavenumber_cm⁻¹": 859, "degeneracy": 1, "lies": "9% above the host's phonon bands", "motion": "H#1 moves across its bond to O#2: a bend, or wag.", "shares_of_its_kinetic_energy": {"H#1": 0.82, "O#2": 0.13}, "moves_for_a_longest_of_1": {"H#1": "-0.49 0.11 0.87", "O#2": "0.06 0.00 -0.08"}, "isotopes_in_r²SCAN": [{"change": "D in place of H at H#1", "no_value": "It then mixes with other modes, or no longer counts as local."}, {"change": "¹⁸O in place of ¹⁶O at O#2", "wavenumber_cm⁻¹": 853, "shift_cm⁻¹": -5.9}], "by_method_cm⁻¹": {"r²SCAN": 859, "HSE06": 882, "PBEsol": 824, "RPBE": 853}, "methods'_range_as_%_of_their_mean": 6.8}], "light_atoms_in_r²SCAN": [{"atom": "H#1", "neighbours_Å": {"O#2": 0.968}, "nearest_N_O_or_F_that_it_faces": "O#3, at 2.32 Å from it and 2.75 Å from O#2, with an angle of 106° at the H", "principal_axes": [{"axis": "-0.39 0.86 -0.32", "force_constant_eV/Å²": 47.9, "own_wavenumber_cm⁻¹": 3596, "quartiles_cm⁻¹": [3700, 3700, 3700]}, {"axis": "-0.47 0.11 0.88", "force_constant_eV/Å²": 2.42, "own_wavenumber_cm⁻¹": 807, "quartiles_cm⁻¹": [860, 860, 860]}, {"axis": "0.79 0.50 0.36", "force_constant_eV/Å²": 0.74, "own_wavenumber_cm⁻¹": 446, "quartiles_cm⁻¹": [310, 470, 530]}], "harmonic_zero_point_energy_saved_by_D_meV": 85}], "bonds_by_method_Å": {"H#1–O#2": {"r²SCAN": 0.968, "HSE06": 0.964, "PBEsol": 0.98, "RPBE": 0.972}, "H#1···O#3": {"r²SCAN": 2.322, "HSE06": 2.321, "PBEsol": 2.279, "RPBE": 2.335}}, "host_crystal": {"primitive_cell_Å": ["0.0000 5.0301 0.0000", "0.0000 0.0000 5.0588", "5.2461 0.0000 0.0000"], "supercell_matrices": {"96 sites": [[0, 0, 2], [1, 2, 0], [-2, 0, 1]]}}, "run_times": ["r²SCAN relaxation, force constants and local modes, in VASP, in the small cell (96 atoms): 3,686 s on 16 vCPUs (AMD EPYC).", "HSE06 relaxation and displacements, in VASP, in the small cell (96 atoms): 5,413 s on 32 vCPUs (AMD EPYC).", "PBEsol relaxation and displacements, in VASP, in the small cell (96 atoms): 850 s on 16 vCPUs (AMD EPYC).", "RPBE relaxation and displacements, in VASP, in the small cell (96 atoms): 1,609 s on 16 vCPUs (AMD EPYC).", "r²SCAN single point at another spin, in VASP, in the small cell (96 atoms): 253 s on 32 vCPUs (Intel Xeon)."]}